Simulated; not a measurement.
{"material": "P6₃/mmc Ho(0001) on Cmc2₁ HfGeTe₄(010)", "family": "metals on semiconductors and insulators", "design": {"substrate": "HfGeTe4", "film": "Ho", "fit": 1}, "method": "One abrupt interface between two stoichiometric slabs in vacuum, at 0 K, with the film strained to the substrate. Indices are on the axes of each space group's standard setting. Each crystal was relaxed beforehand in r²SCAN+rVV10 in VASP. The learned potential PET-MAD ranked its faces and endings, and with D3 chose the arrangement, and but for magnetic metals and some other magnets set the film's thinning and inner displacements and each slab's far face, which DFT holds as they are. r²SCAN+rVV10 in our DFT code (PAW, 480 eV, dipole correction) relaxed up to 6 Å on each side of the interface, and the same atoms of each slab alone, for up to three pairs of endings. The values are those of the pair with the highest work of separation less the cost of its two cuts, which is the potential's less what the bare slabs gain in DFT. Band edges are those of the unstrained bulk crystals in HSE06, plus any spin–orbit shift from r²SCAN in VASP, lined up by the atoms' potentials in each slab's middle, and followed to the interface along any field there.", "check_against_measurements": {"summary": "The barriers were compared with published measurements on 249 pairs, whatever face was measured and with a pair's two barriers related by its measured gap, and were 0.45 eV off for electrons and 0.53 for holes (root mean square), with the largest misses on wide gaps. Their differences between two substrates under one metal beat predicting none, though for electrons only narrowly without the gaps of over 5 eV, but those between two metals on one substrate didn't: they were 0.44 eV off against 0.38, though 70% of those measured at 0.2 eV or more had the right sign. The works were compared with those of 62 pairs, mostly from liquid drops on ceramics or glass and then raised by 28% (the median by which the solid metals' calculated surface energies exceed their liquids' measured surface tensions), and were 0.76 J/m² too high on average, most of all on nitrides, SiC and diamond, and their differences were worse than predicting none (1.04 against 0.54 J/m²). The dipole is unchecked. Where two metals' barriers were calculated to differ by 0.65 eV or more, the measured difference was typically a third of that, so a ranking of metals is the calculation's, and may not hold in real contacts. The 25 electron barriers that were calculated at 0.6 eV or less, with 1.5 eV or more for holes, were 0.5 eV too low on average. About a fifth of the library was added after this comparison: most of its magnets, ordered alloys and semimetals, every crystal of over 24 atoms, and those with Pr, Nd or a noble gas. Eleven electron barriers with those metals, seven of them Cr's, were then 0.77 eV off, or 0.43 without Cr on BN, which was 2.2 eV too low. Three more were stopped unfinished.", "properties": {"electron barrier": {"bar": "missed, with an error in a change of substrate of 0.63 eV, against a bar of 0.40 and 1.31 for predicting no change", "least_change_taken_as_resolved": "0.65 eV"}, "hole barrier": {"bar": "missed, with an error in a change of substrate of 0.80 eV, against a bar of 0.40 and 1.71 for predicting no change", "least_change_taken_as_resolved": "0.8 eV"}}, "failed": {"a barrier's change between two metals on one substrate": "an error of 0.44 eV, against a bar of 0.40 and 0.38 for predicting no change", "work of separation": "an error in a change of 1.04 J/m², against a bar of 0.45 and 0.54 for predicting no change"}}, "known_limit": "Against measurements of liquid metals on crystals with a gap, this method's works of separation did worse than predicting no change. They are those of ideal, clean faces, and can be many times the measured ones, above all on diamond, SiC and nitrides. Where our DFT code holds a lanthanide's 4f shell in the core, it uses pslibrary's PAW files with an added f projector. That projector was set by agreement with VASP, so a repeat in VASP isn't wholly independent. Our DFT code often warns that a k-mesh, which is shifted off Γ, lacks the crystal's symmetry. For 107 bulk crystals with that warning, the HSE06 gaps were within 0.1 eV of VASP's. Its effect on the slabs is untested.", "warnings": ["Spin–orbit coupling may close or invert HfGeTe₄'s gap, which these edges don't allow for, so they may be out by a few tenths of an eV.", "The 4f electrons of Ho are held in the core, as for a trivalent atom, by pslibrary's PAW files with an added f projector that was set by agreement with VASP.", "Nothing tests how far the two crystals would react in time, or whether this interface could be grown. Other faces, endings or oxygen contents can give very different values."], "caution": "Some of these results are doubtful; see the notes after them.", "substrate": {"formula": "HfGeTe4", "space_group": "Cmc2_1", "lattice_lengths_A": [3.98, 16.195, 11.036], "face": "(010)", "cells_in_the_ending": 1, "outer_planes_before_relaxing": "Te, Te at 1.3 Å, Te at 1.6 Å, Hf at 2.2 Å", "on_the_relaxed_bare_face": "each element's outermost atom lies at a depth of 0.0 Å for Te, 2.1 Å for Hf and 3.3 Å for Ge", "hse06_gap_eV": 0.65, "r2scan_rvv10_gap_without_spin_orbit_coupling_eV": 0.48, "spin_orbit_coupling_included": true, "bare_ionisation_energy_eV": 4.66, "bare_electron_affinity_eV": 4.01}, "film": {"formula": "Ho", "space_group": "P6_3/mmc", "lattice_lengths_A": [3.595, 3.595, 5.544], "face": "(0001)", "cells_in_the_ending": 1, "outer_planes_before_relaxing": "Ho, Ho at 2.8 Å", "note": "The lattice lengths are the unstrained crystal's, and the bare levels the strained film's.", "bare_work_function_eV": 3.39}, "fit": "12 cells of Ho(0001) on 3 of HfGeTe₄(010), with [1-210] along [001], in 131.8 Å² and 168 atoms; the film is strained by +2.3% and −4.1% in the plane and +0.8% along its normal", "values": {"electron_barrier_eV": 0.19, "hole_barrier_eV": 0.47, "work_of_separation_J_per_m2": 1.92, "shortest_distance_across_A": 2.79, "interface_dipole_eV": -0.8}, "standard_errors": {"electron_barrier_eV": 0.2, "hole_barrier_eV": 0.2, "interface_dipole_eV": 0.2}, "definitions": {"electron_barrier_eV": "The substrate's conduction edge less the Fermi level.", "hole_barrier_eV": "The Fermi level less the substrate's valence edge.", "work_of_separation_J_per_m2": "The energy to part the interface into two relaxed slabs, with the film still strained.", "shortest_distance_across_A": "The shortest distance between an atom of the substrate and one of the film.", "interface_dipole_eV": "How far joining raises the film's levels against the substrate's, from where a common vacuum level puts them.", "standard_errors": "Rough allowances for tied endings, a field in a slab, charge in r²SCAN's bands or a semimetal's gap on the k-mesh. They aren't statistical, and leave out the method's own error."}, "search": ["the learned potential PET-MAD, with D3's dispersion, relaxed 32 placings, and has a work of separation of 1.91 J/m² for this one", "HfGeTe₄ ends, before relaxing and in one cell of its face, in Te, Te at 1.3 Å, Te at 1.6 Å, Hf at 2.2 Å", "Ho ends, before relaxing and in one cell of its face, in Ho, Ho at 2.8 Å", "the potential has no spin, and was given Y in place of Ho"], "other_endings": [], "bonding": "shortest distance across 2.79 Å (Ho–Te, the film's atom first); contacts within 1.17 times their covalent radii and 0.7 Å of both atoms' shortest: Ho–Te 22.8 per nm² at 2.79–3.60 Å, Ho–Hf 0.8 per nm² at 3.64 Å", "structure": {"cell_A": [[0.0, 11.036, 0.0], [-11.941, 0.0, 0.0], [0.0, 0.0, 50.4]], "symbols": "Te Te Te Hf Te Ge Ge Te Hf Te Te Te Te Te Te Hf Te Ge Ge Te Hf Te Te Te Te Te Te Hf Te Ge Ge Te Hf Te Te Te Te Te Te Hf Te Ge Ge Te Hf Te Te Te Te Te Te Hf Te Ge Ge Te Hf Te Te Te Te Te Te Hf Te Ge Ge Te Hf Te Te Te Te Te Te Hf Te Ge Ge Te Hf Te Te Te Te Te Te Hf Te Ge Ge Te Hf Te Te Te Te Te Te Hf Te Ge Ge Te Hf Te Te Te Ho Ho Ho Ho Ho Ho Ho Ho Ho Ho Ho Ho Ho Ho Ho Ho Ho Ho Ho Ho Ho Ho Ho Ho Ho Ho Ho Ho Ho Ho Ho Ho Ho Ho Ho Ho Ho Ho Ho Ho Ho Ho Ho Ho Ho Ho Ho Ho Ho Ho Ho Ho Ho Ho Ho Ho Ho Ho Ho Ho", "substrate_atoms": 108, "positions_from_the_learned_potential_A": [[-3.98, 10.69, 6.85], [-3.98, 2.1, 8.09], [-5.98, 8.02, 8.43], [-5.97, 0.03, 8.97], [-5.97, 4.68, 10.1], [-3.98, 7.64, 10.2], [-5.97, 2.11, 10.88], [-3.98, 10.21, 10.98], [-7.96, 5.53, 12.1], [-7.96, 2.52, 12.62], [-5.97, 7.59, 12.93], [-5.97, 5.19, 14.27], [-5.97, 10.71, 14.88], [-5.97, 2.07, 16.22], [-3.98, 8.04, 16.53], [-3.98, 0.01, 17.05], [-7.96, 4.68, 18.2], [-5.97, 7.61, 18.27], [-3.98, 2.09, 18.98], [-5.97, 10.2, 19.05], [-5.97, 5.53, 20.2], [-5.97, 2.52, 20.72], [-7.96, 7.59, 21.03], [-3.98, 5.19, 22.36], [-3.98, 10.71, 22.98], [-3.98, 2.07, 24.32], [-5.97, 8.04, 24.62], [-5.97, 11.03, 25.13], [-5.96, 4.64, 26.41], [-4.0, 7.65, 26.42], [-5.96, 2.0, 27.04], [-3.98, 10.23, 27.14], [-8.18, 5.41, 28.25], [-7.85, 2.5, 28.87], [-6.1, 9.8, 30.25], [-5.99, 6.14, 30.06], [-11.94, 10.69, 6.85], [-11.94, 2.1, 8.09], [-2.0, 8.02, 8.43], [-1.99, 0.03, 8.97], [-1.99, 4.68, 10.1], [-0.0, 7.64, 10.2], [-1.99, 2.11, 10.88], [-0.0, 10.21, 10.98], [-3.98, 5.53, 12.1], [-3.98, 2.52, 12.62], [-1.99, 7.59, 12.93], [-1.99, 5.19, 14.27], [-1.99, 10.71, 14.88], [-1.99, 2.07, 16.22], [-0.0, 8.04, 16.53], [-0.0, 0.01, 17.05], [-3.98, 4.68, 18.2], [-1.99, 7.61, 18.27], [-0.0, 2.09, 18.98], [-1.99, 10.2, 19.05], [-1.99, 5.53, 20.2], [-1.99, 2.52, 20.72], [-3.98, 7.59, 21.03], [-0.0, 5.19, 22.36], [-0.0, 10.71, 22.98], [-0.0, 2.07, 24.32], [-1.99, 8.04, 24.62], [-2.05, 11.0, 25.11], [-1.88, 4.71, 26.26], [-11.94, 7.73, 26.32], [-1.27, 2.1, 26.85], [-11.94, 10.25, 27.1], [-3.76, 5.43, 28.26], [-4.11, 2.54, 28.92], [-2.09, 7.77, 29.26], [-1.69, 4.46, 30.12], [-7.96, 10.69, 6.85], [-7.96, 2.1, 8.09], [-9.96, 8.02, 8.43], [-9.95, 0.03, 8.97], [-9.95, 4.68, 10.1], [-7.96, 7.64, 10.2], [-9.95, 2.11, 10.88], [-7.96, 10.21, 10.98], [-11.94, 5.53, 12.1], [-11.94, 2.52, 12.62], [-9.95, 7.59, 12.93], [-9.95, 5.19, 14.27], [-9.95, 10.71, 14.88], [-9.95, 2.07, 16.22], [-7.96, 8.04, 16.53], [-7.96, 0.01, 17.05], [-11.94, 4.68, 18.2], [-9.95, 7.61, 18.27], [-7.96, 2.09, 18.98], [-9.95, 10.2, 19.05], [-9.95, 5.53, 20.2], [-9.95, 2.52, 20.72], [-11.94, 7.59, 21.03], [-7.96, 5.19, 22.36], [-7.96, 10.71, 22.98], [-7.96, 2.07, 24.32], [-9.95, 8.04, 24.62], [-9.89, 11.01, 25.1], [-10.07, 4.72, 26.23], [-7.94, 7.64, 26.42], [-10.66, 2.11, 26.82], [-7.98, 10.23, 27.13], [-11.94, 5.82, 28.24], [-0.09, 1.1, 30.16], [-9.85, 7.69, 29.41], [-10.23, 4.32, 30.03], [-0.23, 7.44, 43.55], [-2.31, 7.44, 40.78], [-0.23, 7.45, 37.88], [-2.3, 7.51, 34.7], [-0.12, 7.03, 31.67], [-6.2, 7.44, 43.55], [-8.28, 7.44, 40.78], [-6.2, 7.45, 37.88], [-8.25, 7.51, 35.02], [-6.0, 7.81, 32.6], [-9.18, 5.6, 43.55], [-11.26, 5.61, 40.78], [-9.19, 5.61, 37.88], [-11.18, 5.59, 34.95], [-8.68, 5.82, 32.03], [-0.23, 3.76, 43.55], [-2.31, 3.77, 40.78], [-0.23, 3.77, 37.88], [-2.27, 3.79, 34.93], [-11.89, 3.53, 32.45], [-3.21, 5.6, 43.55], [-5.29, 5.61, 40.78], [-3.22, 5.61, 37.88], [-5.37, 5.59, 35.05], [-3.47, 5.68, 32.09], [-6.2, 3.76, 43.55], [-8.28, 3.77, 40.78], [-6.2, 3.77, 37.88], [-8.26, 3.6, 34.63], [-6.05, 3.42, 31.42], [-9.18, 1.92, 43.55], [-11.26, 1.93, 40.78], [-9.19, 1.93, 37.88], [-11.23, 1.84, 35.17], [-9.22, 1.73, 31.57], [-0.23, 0.08, 43.55], [-2.31, 0.09, 40.78], [-0.23, 0.09, 37.88], [-2.41, 0.14, 34.87], [-0.1, 10.74, 32.62], [-3.21, 1.92, 43.55], [-5.29, 1.93, 40.78], [-3.22, 1.93, 37.88], [-5.2, 2.13, 35.04], [-2.83, 1.9, 31.68], [-6.2, 0.08, 43.55], [-8.28, 0.09, 40.78], [-6.2, 0.09, 37.88], [-8.37, 0.04, 34.93], [-6.0, 0.26, 32.68], [-9.18, 9.28, 43.55], [-11.26, 9.28, 40.78], [-9.19, 9.29, 37.88], [-11.22, 9.08, 35.11], [-8.9, 9.23, 31.9], [-3.21, 9.28, 43.55], [-5.29, 9.28, 40.78], [-3.22, 9.29, 37.88], [-5.22, 9.34, 35.26], [-3.21, 9.3, 31.66]], "relaxed_positions_A": [[-3.98, 10.69, 6.85], [-3.98, 2.1, 8.09], [-5.98, 8.02, 8.43], [-5.97, 0.03, 8.97], [-5.97, 4.68, 10.1], [-3.98, 7.64, 10.2], [-5.97, 2.11, 10.88], [-3.98, 10.21, 10.98], [-7.96, 5.53, 12.1], [-7.96, 2.52, 12.62], [-5.97, 7.59, 12.93], [-5.97, 5.19, 14.27], [-5.97, 10.71, 14.88], [-5.97, 2.07, 16.22], [-3.98, 8.04, 16.53], [-3.98, 0.01, 17.05], [-7.96, 4.68, 18.2], [-5.97, 7.61, 18.27], [-3.98, 2.09, 18.98], [-5.97, 10.2, 19.05], [-5.97, 5.53, 20.2], [-5.97, 2.52, 20.72], [-7.96, 7.59, 21.03], [-3.98, 5.19, 22.36], [-3.98, 10.71, 22.98], [-3.98, 2.07, 24.32], [-5.97, 8.04, 24.62], [-5.97, 11.03, 25.14], [-5.97, 4.65, 26.47], [-3.99, 7.63, 26.43], [-5.97, 2.0, 27.11], [-3.95, 10.25, 27.11], [-8.17, 5.39, 28.33], [-7.85, 2.52, 28.96], [-5.96, 9.78, 30.22], [-5.99, 6.2, 30.08], [-11.94, 10.69, 6.85], [-11.94, 2.1, 8.09], [-2.0, 8.02, 8.43], [-1.99, 0.03, 8.97], [-1.99, 4.68, 10.1], [-0.0, 7.64, 10.2], [-1.99, 2.11, 10.88], [-0.0, 10.21, 10.98], [-3.98, 5.53, 12.1], [-3.98, 2.52, 12.62], [-1.99, 7.59, 12.93], [-1.99, 5.19, 14.27], [-1.99, 10.71, 14.88], [-1.99, 2.07, 16.22], [0.0, 8.04, 16.53], [0.0, 0.01, 17.05], [-3.98, 4.68, 18.2], [-1.99, 7.61, 18.27], [0.0, 2.09, 18.98], [-1.99, 10.2, 19.05], [-1.99, 5.53, 20.2], [-1.99, 2.52, 20.72], [-3.98, 7.59, 21.03], [0.0, 5.19, 22.36], [0.0, 10.71, 22.98], [0.0, 2.07, 24.32], [-1.99, 8.04, 24.62], [-2.02, 11.04, 25.11], [-1.91, 4.75, 26.29], [-11.94, 7.74, 26.34], [-1.25, 2.21, 26.86], [-11.94, 10.27, 27.11], [-3.78, 5.39, 28.35], [-4.15, 2.53, 29.01], [-2.13, 7.7, 29.38], [-1.69, 4.35, 30.11], [-7.96, 10.69, 6.85], [-7.96, 2.1, 8.09], [-9.96, 8.02, 8.43], [-9.95, 0.03, 8.97], [-9.95, 4.68, 10.1], [-7.96, 7.64, 10.2], [-9.95, 2.11, 10.88], [-7.96, 10.21, 10.98], [-11.94, 5.53, 12.1], [-11.94, 2.52, 12.62], [-9.95, 7.59, 12.93], [-9.95, 5.19, 14.27], [-9.95, 10.71, 14.88], [-9.95, 2.07, 16.22], [-7.96, 8.04, 16.53], [-7.96, 0.01, 17.05], [-11.94, 4.68, 18.2], [-9.95, 7.61, 18.27], [-7.96, 2.09, 18.98], [-9.95, 10.2, 19.05], [-9.95, 5.53, 20.2], [-9.95, 2.52, 20.72], [-11.94, 7.59, 21.03], [-7.96, 5.19, 22.36], [-7.96, 10.71, 22.98], [-7.96, 2.07, 24.32], [-9.95, 8.04, 24.62], [-9.92, 11.03, 25.1], [-10.05, 4.77, 26.28], [-7.95, 7.63, 26.43], [-10.66, 2.22, 26.82], [-7.99, 10.24, 27.11], [-11.95, 5.77, 28.28], [-0.13, 1.08, 30.19], [-9.85, 7.68, 29.41], [-10.27, 4.35, 30.1], [-0.24, 7.44, 43.36], [-2.32, 7.44, 40.59], [-0.25, 7.45, 37.69], [-2.32, 7.49, 34.68], [-0.08, 7.06, 31.69], [-6.22, 7.44, 43.36], [-8.3, 7.44, 40.59], [-6.22, 7.45, 37.69], [-8.27, 7.57, 34.91], [-5.95, 7.86, 32.55], [-9.2, 5.6, 43.36], [-11.28, 5.6, 40.59], [-9.21, 5.61, 37.69], [-11.19, 5.6, 34.91], [-8.67, 5.81, 32.06], [-0.24, 3.76, 43.36], [-2.32, 3.77, 40.59], [-0.25, 3.77, 37.69], [-2.28, 3.81, 34.86], [-11.96, 3.54, 32.46], [-3.23, 5.6, 43.36], [-5.31, 5.6, 40.59], [-3.24, 5.61, 37.69], [-5.43, 5.58, 34.9], [-3.36, 5.76, 32.02], [-6.22, 3.76, 43.36], [-8.3, 3.77, 40.59], [-6.22, 3.77, 37.69], [-8.25, 3.59, 34.57], [-6.06, 3.53, 31.54], [-9.2, 1.92, 43.36], [-11.28, 1.93, 40.59], [-9.21, 1.93, 37.69], [-11.23, 1.95, 35.16], [-9.19, 1.84, 31.69], [-0.24, 0.08, 43.36], [-2.32, 0.09, 40.59], [-0.25, 0.09, 37.69], [-2.43, 0.15, 34.8], [0.01, 10.87, 32.69], [-3.23, 1.92, 43.36], [-5.31, 1.93, 40.59], [-3.24, 1.93, 37.69], [-5.21, 2.14, 34.99], [-2.87, 1.91, 31.79], [-6.22, 0.08, 43.36], [-8.3, 0.09, 40.59], [-6.22, 0.09, 37.69], [-8.45, 0.04, 34.76], [-6.02, 0.33, 32.59], [-9.2, 9.27, 43.36], [-11.28, 9.28, 40.59], [-9.21, 9.29, 37.69], [-11.26, 9.03, 35.01], [-8.83, 9.26, 31.83], [-3.23, 9.27, 43.36], [-5.31, 9.28, 40.59], [-3.24, 9.29, 37.69], [-5.25, 9.35, 35.17], [-3.08, 9.33, 31.82]], "largest_force_eV_per_A": 0.051}, "notes_on_the_results": {"warnings": ["The Fermi level has reached r²SCAN's own conduction band, whose carriers hold it back, so the barriers are less sure. The edges are read just behind the relaxed atoms.", "The joined cell has rearranged, moving an atom of Te in HfGeTe₄ by 2.5 Å, and another search could end elsewhere.", "The crystals have begun to react or mix, and the values include that. These atoms have lost at least half of their shortest bonds to their own crystal, and are bonded to the other: 1 Te of HfGeTe₄ (from Hf to Ho) and 1 Te of HfGeTe₄ (from Ge to Ho)."]}, "run_times": ["structure search with the learned potential PET-MAD and D3 (168 atoms): 339 s on 16 vCPUs (AMD EPYC).", "r²SCAN+rVV10 potentials and edges of a bulk crystal in our DFT code (12 atoms): 13 s on 16 vCPUs (Intel Xeon).", "HSE06 band edges of a bulk crystal in our DFT code (12 atoms): 47 s on 16 vCPUs (Intel Xeon).", "r²SCAN+rVV10 relaxation of a slab in our DFT code, 3 runs (60 to 168 atoms): 242 to 1,434 s each on 16 vCPUs (Intel Xeon).", "r²SCAN+rVV10 single point of a slab in our DFT code (168 atoms): 1,046 s on 60 vCPUs (Intel Xeon).", "r²SCAN+rVV10 single point of a slab in our DFT code, 2 runs (60 to 108 atoms): 349 to 603 s each on 16 vCPUs (Intel Xeon)."]}